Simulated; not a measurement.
{"formula": "Y3Ir2Si2", "space_group": "Cmcm", "property": "orbital make-up of the electronic states", "method": {"name": "r²SCAN, with Löwdin's projections of the states", "program": "our DFT code", "known_error": "In our tests on 61 crystals, our DFT code and VASP agreed within 0.05 eV on a centre and 1 point on a share nine times in ten, but another choice of orbitals often changes a share by 10 to 60% of itself, and typically moves a centre by 0.1 eV, or by 0.3 for an early metal's d and 0.7 for a metal's p."}, "notes": ["Our DFT code projects the states on free atoms' orbitals, made orthogonal by Löwdin's method, and our own script averages over energy, so counts and shares are approximate.", "A shell's centre is the mean energy of the middle 80% of its filled states, over all its element's atoms, and its marks are the means around their 10% and 90% points. Its count includes its share of the bonds, so a formally empty shell has one too.", "Energies are from the Fermi level, and states are counted down to −12 eV, or −17 for Y 4d and Si 3p. A shell may have gaps between its marks, so its centre is a mean and needn't be a level. Weight in a distant band can pull a mark far out, and the centre too.", "Densities of states are of both spins, and are converged to about 5%, except beside narrow peaks and in dips. Those at the Fermi level are averaged over about 0.1 eV, so beside a steep edge they take in its tail.", "The rest of the states lies in shells that aren't named, such as most elements' outer s, or in no orbital, as between the atoms. Most metals' empty p shells aren't projected on, so their neighbours' counts and shares take in part of that weight.", "The d shell of Y is wide enough to take in part of the neighbours' states, so its weight in the filled states and at the Fermi level can be too high.", "These states are calculated without spin–orbit coupling, which would split Ir 5d."], "caution": "The crystal's structure or ground state is in some doubt; see the notes after the results.", "values": {"filled_shells": {"Y 4d": {"electrons_per_atom": 2.1, "centre_eV": -2.32, "lower_mark_eV": -6.0, "upper_mark_eV": -0.3}, "Ir 5d": {"electrons_per_atom": 8.1, "centre_eV": -2.95, "lower_mark_eV": -4.7, "upper_mark_eV": -1.5}, "Si 3p": {"electrons_per_atom": 3.0, "centre_eV": -3.38, "lower_mark_eV": -6.0, "upper_mark_eV": -0.7}}, "states_at_the_fermi_level_per_eV_per_atom": 0.46, "mean_states_per_eV_per_atom_in_ranges_from_the_fermi_level": {"−1.5 to 0 eV": 0.61, "−0.3 to 0 eV": 0.53, "0 to 0.3 eV": 0.42, "0 to 1.5 eV": 0.6}, "shares_at_the_fermi_level_percent": {"Y 4d": 54, "Ir 5d": 17, "Si 3p": 14, "the rest": 15}, "states_at_the_fermi_level_per_eV_per_atom_of_its_element": {"Y 4d": 0.57, "Ir 5d": 0.27, "Si 3p": 0.23}}, "structure": {"cell": {"a": 4.064, "b": 10.384, "c": 13.24}, "sites": [["Y", "4c", 0, 0.0159, 0.25], ["Y", "8f", 0, 0.2757, 0.6045], ["Ir", "4a", 0, 0, 0], ["Ir", "4c", 0, 0.3131, 0.25], ["Si", "8f", 0, 0.4366, 0.0889]], "relaxed_in": "r²SCAN", "starting_structure": "a guess, made by putting other elements into another crystal's structure, and relaxing or resizing it with learned potentials"}, "ground_state": {"method": "r²SCAN", "program": "our DFT code", "energy_above_hull_meV_per_atom": 0, "magnetic_order": "none"}, "notes_on_the_results": {"notes": ["Within 1.5 eV of the Fermi level the density of states, per eV and atom and averaged over about 0.1 eV, is highest (0.98) at −0.90 eV. It stays above half of that from −1.08 to −0.08 eV. Within 1.5 eV of the Fermi level it is lowest (0.39) at −1.20 eV.", "The remaining notes are on the crystal's structure and ground state.", "Learned potentials relaxed some other structures of this formula and put them higher, and DFT didn't calculate them, so one may still be lower."]}, "run_times": {"this_property": ["Our DFT code, r²SCAN single point with density of states (14 atoms, 243 k-points, 1,445-point k-mesh for the density of states): 42 s on 16 vCPUs (AMD EPYC)."]}}